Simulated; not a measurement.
{"series": "Rh clusters on α-cristobalite SiO₂(101) with 4.9 Si–H per nm²", "what_changes": "the number of atoms", "about": "These values are gathered from the members' own records, and the series may have further members that aren't given here. A pair of members is compared in the methods that have both. The methods disagree on it if two put it in opposite orders, each by more than any stated margin, and it's otherwise too close to tell if one is within that margin. Signs are counted likewise. A percentage is null where the mean size is within the margin. Agreement between methods doesn't show that they're right.", "quantities": [{"quantity": "energy per atom over the bulk metal, in eV", "methods_and_checks": ["Slab DFT in our DFT code, on the lowest flat and heaped clusters that a search with learned potentials and DFT found. Each semilocal method relaxed those, and any hybrid's or VASP's values are single points. A positive binding is a gain. One that breaks or much stretches a bond of the slab counts as reacted, and is used only where no other was found, or where most clusters react. A cluster is heaped if an atom sits on top of others, or stands over 1.2 Å above one and clearly further from the slab, so an upright one counts. Any other is called flat, and can be tilted, puckered or even three-dimensional. Either may be a saddle. This method missed our own marks against measurements. In r²SCAN+rVV10, dimers' binding on metals had a median error of 47% (0.09 eV; always guessing the measured median gives 34%), too strong in 6 of 14, with the right sign in 10 of 11 changes over 0.1 eV. Lone atoms' binding, nearly all on metals, had a median error of 26% (0.53 eV; always guessing the measured median gives 15%), too strong in 21 of 26, with the right sign in 48 of 62 changes over 0.1 eV. Whether the flat cluster of six is the lower gave the observed wetting in 50 of 59 pairs, and wrongly said 'wets' in 9 and 'does not wet' in 0, while guessing that metals alone are wetted gets 50. No nitride, silica or passivated face was among these. The search can miss a form's lowest cluster, and the slab, its mesh or a sheet's cell can be too small. A search of twice the effort from another seed, on 25 random pairs whose surface mostly stays intact, ended over 0.1 eV lower for 8 of 129 structures and as much higher for 1 (by at most 1.2 eV, or 11% of that one's binding against free atoms). It found 6 forms that the first hadn't, and missed 3. With a denser mesh (and a metal one layer thicker) or a wider sheet, the binding per atom of 12 clusters of four against free atoms moved by at most 0.09 eV (2%). Heaped less flat moved by at most 0.11 eV (10% of its mean size), but for one case whose new search missed the lowest heap, by 2.0 eV."], "members": [{"member": "2 atoms", "note": "The surface reacts, and a lower structure may well have been missed.", "r²SCAN+rVV10": 2.36, "PBEsol": 2.28, "rev-vdW-DF2": 2.37}, {"member": "3 atoms", "note": "The surface reacts, and a lower structure may well have been missed.", "r²SCAN+rVV10": 2.16, "PBEsol": 2.1, "rev-vdW-DF2": 2.18}], "agreement": {"margin": 0.04, "all methods": {"on_each_member's_sign": {"agree": 2, "disagree": 0}, "on_each_pair's_order": {"agree": 1, "disagree": 0}}, "PBEsol against r²SCAN+rVV10": {"on_each_member's_sign": {"agree": 2, "disagree": 0}, "on_each_pair's_order": {"agree": 1, "disagree": 0}, "mean_difference": -0.07, "mean_absolute_difference_as_percent_of_the_mean_size": 3.1, "mean_absolute_difference_in_changes_between_members_as_percent_of_their_mean_size": 10.0}, "rev-vdW-DF2 against r²SCAN+rVV10": {"on_each_member's_sign": {"agree": 2, "disagree": 0}, "on_each_pair's_order": {"agree": 1, "disagree": 0}, "mean_difference": 0.015, "mean_absolute_difference_as_percent_of_the_mean_size": 0.7, "mean_absolute_difference_in_changes_between_members_as_percent_of_their_mean_size": 5.0}}}]}